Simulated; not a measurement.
{"reaction": "TiH2Cl2 + SiH4 → TiH3Cl + SiH3Cl", "what": "Exchange of ligands in the gas: Cl on Ti changes places with H on the Si of SiH4.", "about": "One reaction of two uncharged molecules in the gas. The first is a precursor for atomic layer or chemical vapour deposition, a fragment of one or the product of its earlier exchanges, and the other a co-reactant, etchant, by-product or radical that it may meet. Such reactions run where doses overlap, and are only analogues of those on a surface. The reaction was listed by rule, so the same pair may react faster in another way, and its molecules may never have been made. Each is taken as a monomer, though some, such as BH3 and many of Al's, dimerise. Formulas show which atoms are joined, and no multiple bonds.", "method": {"program": "PySCF 2.15.1, in Gaussian basis sets with density fitting. Elements beyond Kr have scalar-relativistic core potentials, and lighter ones no relativity.", "search": "The learned potential OrbMol-v2 searched each molecule's shapes, conformers and spins. It sought the path from random guesses with the bonds half made, and by drawing the free molecules together, and followed each saddle down on both sides. Isomers of one complex are taken to interconvert freely.", "structures": "The lowest few forms of each molecule and the lowest path's saddles were relaxed in ωB97X-D3(BJ), in def2-TZVP with def2-SVP on C and H. So were that path's intermediates, and the reactants' complex and the deepest one where the potential binds them by over 34 kJ/mol, in one whole spin. That functional also gave the harmonic vibrations (by finite differences), the dipoles, the Mayer bond orders and the Hirshfeld charges, whose free atoms are spherical, spin-restricted Hartree–Fock ones.", "energies": "Single points on those structures in def2-TZVPD, with no counterpoise correction. ωB97M-V is the main method, and each molecule has the spin that is lowest in it. Open shells are unrestricted, and so is a singlet saddle, pair's complex or molecule with a partly filled d shell, where ωB97X-D3(BJ) finds that lower. Those states were tested for stability only in that functional, from which the others start. The d⁰ molecules of Cr, Ru and Os were tested too, unless a doubt says otherwise, but are taken as open shells only where all four functionals prefer that by 8 kJ/mol or more, since exact exchange favours it. Other singlet molecules are restricted and untested. r²SCAN has no exact exchange, and usually puts barriers too low. Spin–orbit coupling is left out, but for the levels of free O, OH and halogen atoms, which are from separate first-order PBE0 runs in our DFT code.", "CCSD(T)": "On restricted Hartree–Fock orbitals with a frozen core, in def2-TZVPP, plus MP2's change on going to def2-QZVPP. It isn't extrapolated to a complete basis. Transition metals' outer s and p shells, and the d shells of Ga to Br and In to I, are correlated in these valence bases with no counterpoise correction, which overbinds their saddles and complexes (by up to 26 kJ/mol, or 39%, in a few tests in MP2).", "thermal_terms": "Ideal gases at 1 bar, of rigid rotors with unscaled harmonic vibrations, each in one conformer. The entropy of modes under about 100 cm⁻¹ is damped by Grimme's formula. All the methods share these terms.", "rates": "Transition-state theory from the free reactants over each saddle, with Eckart's tunnelling. That is in series with their meeting, as hard spheres 5 Å across, and with the products' parting, by detailed balance with such a meeting (or for a single product, with its falling apart at kT/h). They're forward rates, in the limit of high pressure, with any complex in a steady state. An error of 10 kJ/mol changes one eightfold at 300 °C. The shared entropies' error can be tenfold too, and isn't in the spread."}, "known_errors": ["Against measurements on small molecules, ωB97M-V missed three of our five marks. Its reaction enthalpies are off by 7 kJ/mol on average (8%) in 27 cases with no transition metal, which passed, and by 20 (24%) in 14 with one, which missed. Its 16 rates of abstraction are off threefold on average, which passed. Its 12 other rates are off twentyfold, and their changes between like cases by 106%, which missed. The worst are its only two of transition metals: Ti(NMe2)4 with NH3 is ten million times too slow, for no known reason, and Fe(CO)4 with H2, which changes spin, 20,000 times too fast. Its 20 activation energies are off by 7 kJ/mol (42%), which missed. In that order CCSD(T), which lacks that Ti case, is off by 6%, 16%, elevenfold, eightfold and 21%. Four more cases have no calculated rate. Nearly all the rates are of silanes and germanes, and none is of Mo, W, Ru, Rh or Ir, nor of an exchange between centres, a silylation, an addition to an oxo or a transfer of O.", "In 47 random cases with a rate, most of them small, a separate search from other random starts gave one over ten times higher in 1 (2%), by 300,000 times, and over ten times lower in 2.", "DFT refines only the potential's lowest saddle for a stage, unless that fails. "], "molecules": {"TiH2Cl2": {"spin": "singlet", "reacting_bonds": ["Ti–Cl 2.16 Å, order 1.14"], "dipole_D": 0.38, "symmetry_number": 2}, "SiH4": {"spin": "singlet", "reacting_bonds": ["Si–H 1.48 Å, order 0.96"], "charges_e": ["Si +0.29"], "dipole_D": 0.0, "symmetry_number": 12}, "TiH3Cl": {"spin": "singlet", "reacting_bonds": ["Ti–H 1.68 Å, order 0.97"], "dipole_D": 0.77, "symmetry_number": 3}, "SiH3Cl": {"spin": "singlet", "reacting_bonds": ["Si–Cl 2.05 Å, order 1.13"], "charges_e": ["Si +0.34"], "dipole_D": 1.34, "symmetry_number": 3}}, "reaction_enthalpy_at_298_K_kJ_mol": {"ωB97M-V": 115.2, "PW6B95-D3(BJ)": 123.4, "PBE0-D3(BJ)": 123.2, "r²SCAN-D4": 130.9, "CCSD(T)": 130.6, "range": "15.7 kJ/mol, 13% of their mean size", "signs": "agree"}, "of_which_zero_point_kJ_mol": -2.7, "reaction_entropy_at_298_K_J_mol_K": 8.7, "ωB97M-V_reaction_free_energy_at_1_bar_kJ_mol": {"100 °C": 111.8, "200 °C": 110.6, "300 °C": 109.4, "400 °C": 108.1}, "paths": [{"whole_spin": "singlet", "tries": 64, "path": "The lowest found. A lower one may exist.", "stages": [{"no_saddle_in_DFT": "On the potential the free products can fall together into the reactants' complex with no barrier. ωB97X-D3(BJ) single points at 19 places on that approach, from +0 to -170 kJ/mol over those molecules in their lowest spins, rise by 10 kJ/mol, so there may be a barrier of up to about that, but a search from their top found no saddle of this reaction."}], "lowest_complexes_found": [{"what": "the products' complex", "enthalpy_over_the_free_reactants_at_298_K_kJ_mol": {"ωB97M-V": 88.0, "PW6B95-D3(BJ)": 75.6, "PBE0-D3(BJ)": 70.3, "r²SCAN-D4": 77.6, "range": "17.7 kJ/mol, 23% of their mean size", "signs": "agree"}, "entropy_at_298_K_J_mol_K": -143.1, "parting": ["Ti–Cl 2.62 Å, order 0.34", "Si–H 1.80 Å, order 0.38"], "forming": ["Ti–H 1.74 Å, order 0.58", "Si–Cl 2.10 Å, order 0.98"], "other_bonds_between_the_two": ["Ti–Si 2.60 Å, order 0.41", "Ti–H 1.87 Å, order 0.32"], "charge_on_the_first_reactants_atoms_e": -0.08}]}], "rates": {"no_saddle": "The methods enter only by the reaction's free energy, so their agreement says nothing of the rate's error.", "°C": [100, 200, 300, 400], "log10_rate_constant_cm3_per_molecule_and_s": {"ωB97M-V": [-25.1, -21.6, -19.3, -17.7], "PW6B95-D3(BJ)": [-26.2, -22.5, -20.1, -18.3], "PBE0-D3(BJ)": [-26.2, -22.5, -20.1, -18.3], "r²SCAN-D4": [-27.3, -23.3, -20.8, -18.9], "CCSD(T)": [-27.2, -23.3, -20.7, -18.9], "range": [2.2, 1.7, 1.5, 1.2]}, "ωB97M-V_log10_chance_per_collision": [-15.7, -12.3, -10.1, -8.5], "ωB97M-V_limited_at_300_°C_by": "the products' parting, so this is only a ceiling, and the need to line up can make the real rate far lower"}, "doubts": ["Some of these results are doubtful; see the notes after them."], "notes_on_the_results": {"doubts": ["In DFT a singlet complex of the two, or a descent from their saddle, relaxed to a form with a new H–H bond, which isn't listed. So the pair may lose H2 instead of giving these products.", "A stage of the singlet path has no saddle in DFT, and its rate takes that stage to be no bottleneck."]}, "run_times": ["search over shapes, conformers and spins, with the learned potential OrbMol-v2, 4 runs (5 atoms): 12 to 13 s each on 4 vCPUs (AMD EPYC, Intel Xeon).", "ωB97X-D3(BJ) relaxations and vibrations, and single points in four functionals, in PySCF, 4 runs (5 atoms): 24 to 83 s each on 4 vCPUs (AMD EPYC, Intel Xeon).", "search for a reaction's path, with the learned potential OrbMol-v2 (10 atoms): 120 s on 16 vCPUs (Intel Xeon).", "ωB97X-D3(BJ) single points along a path, and a saddle search from its top, in PySCF (10 atoms): 1,263 s on 8 vCPUs (AMD EPYC).", "ωB97X-D3(BJ) relaxation of a complex, its vibrations, and single points in four functionals, in PySCF (10 atoms): 450 s on 8 vCPUs (AMD EPYC).", "CCSD(T) in a triple-zeta basis, and MP2 in that and a quadruple-zeta one, in PySCF, 4 runs (5 atoms): 24 to 156 s each on 4 vCPUs (AMD EPYC)."]}